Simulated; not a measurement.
{"formula": "Zr2VIr3", "space_group": "P6_3/mmc", "property": "Bader charges", "method": {"name": "r²SCAN, with Bader's analysis of the density", "program": "our DFT code", "known_error": "In our tests on over 100 crystals, our DFT code's and VASP's mean charges of an element differed by 0.01 e in the median, and by about 0.3 e at most, in perchlorates, where our DFT code's match a calculation with all the electrons."}, "notes": ["A Bader charge is not an oxidation state: in a salt it's usually smaller, and in an alloy it also counts how the atoms share the space.", "Our own script averages the atoms' charges, and gives any maximum of the density on a bond between two like atoms of a non-metal or metalloid to those atoms.", "Electrons between the atoms, as in an electride, count as an atom's unless the density has a maximum there.", "The values leave out spin–orbit coupling."], "structure": {"cell": {"a": 5.359, "c": 7.981}, "sites": [["Zr", "4f", "1/3", "2/3", 0.0586], ["V", "2a", 0, 0, 0], ["Ir", "6h", 0.8312, 0.6624, 0.25]], "relaxed_in": "r²SCAN", "starting_structure": "a guess, made by putting other elements into another crystal's structure, and relaxing or resizing it with learned potentials"}, "values": {"mean_charges_e": {"Zr": 1.66, "V": 1.05, "Ir": -1.46}, "mean_basin_volumes_Å3": {"Zr": 13.5, "V": 10.0, "Ir": 20.7}}, "ground_state": {"method": "r²SCAN", "program": "our DFT code", "energy_above_hull_meV_per_atom": 0, "magnetic_order": "none"}, "run_times": {"this_property": ["Our DFT code, r²SCAN single point with Bader charges (12 atoms, 567 k-points): 39 s on 4 vCPUs (Intel Xeon)."]}}